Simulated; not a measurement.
{"material": "amorphous As₃₉Si₈Se₃₅S₁₈", "family": "chalcogenide glasses", "design": {"Ge": 0, "As": 39, "Sb": 0, "Si": 8, "Ga": 0, "chalcogens": {"Se": 66, "S": 34}}, "nominal_atomic_percent": {"As": 39, "Si": 8, "Se": 34.98, "S": 18.02}, "method": "One small cell of this glass, which a learned potential quenched from the melt. r²SCAN-D3 in the DFT code relaxed the atoms without spin, in a cell whose volume the potential had set, and HSE06 was run on the result. A gap lies between a cell's highest filled and lowest empty levels at Γ. The gap without tail states leaves about four orbitals per hundred atoms out of each band. The formation energy is from the elements' crystals, with no correction. The quench is many orders of magnitude faster than any real melt's, and the glass has no hydrogen or pores, so a deposited film may be denser or lighter. This composition may crystallise or unmix when it is really melted. In tests r²SCAN-D3 lowered the potential's resting cells by 20 to 75 meV/atom, so the potential's structures are approximate.", "check_against_measurements": "None of these values has been checked against measurements.", "atoms_in_the_cell": {"As": 30, "S": 14, "Se": 27, "Si": 6}, "shows_crystalline_order": false, "formation_energy_ev_per_atom": -0.139, "r2scan_gap_ev": 1.086, "r2scan_gap_without_tail_states_ev": 1.941, "hse06_gap_ev": 1.575, "hse06_gap_without_tail_states_ev": 2.454, "relaxation": {"converged": true, "steps": 24, "energy_change_ev": -1.377, "largest_force_left_ev_per_angstrom": 0.047}, "structure_from_the_learned_potential": {"cubic_cell_side_angstrom": 13.184, "positions_angstrom": {"As": [[10.312, 9.834, 7.163], [2.89, 13.02, 11.978], [10.413, 12.131, 8.15], [13.073, 8.765, 3.212], [7.814, 2.872, 3.625], [2.445, 2.202, 11.276], [7.761, 4.795, 5.164], [3.28, 6.978, 7.038], [3.335, 6.151, 0.224], [11.372, 2.335, 2.468], [7.784, 3.462, 0.273], [12.94, 4.578, 13.144], [0.294, 1.611, 10.137], [8.123, 11.511, 8.982], [7.843, 3.242, 7.101], [12.703, 2.862, 6.835], [6.005, 2.232, 12.193], [4.863, 8.165, 8.592], [1.437, 2.781, 0.272], [12.152, 12.052, 2.519], [0.922, 6.711, 0.562], [7.85, 13.182, 5.706], [2.725, 2.388, 5.769], [4.853, 10.304, 7.272], [4.853, 4.99, 7.345], [8.617, 1.126, 0.842], [8.792, 3.281, 10.296], [0.889, 0.786, 6.485], [11.685, 11.045, 10.012], [9.158, 9.531, 12.407]], "S": [[12.505, 4.278, 2.176], [3.056, 11.788, 3.636], [3.919, 9.954, 0.567], [10.08, 6.624, 1.92], [9.213, 4.477, 8.426], [12.348, 7.201, 4.725], [3.518, 8.981, 10.203], [8.043, 9.854, 7.435], [6.327, 11.418, 2.169], [7.499, 0.518, 12.129], [6.96, 10.089, 12.054], [10.208, 4.795, 4.968], [3.31, 5.54, 11.225], [0.081, 3.532, 8.914]], "Se": [[6.802, 0.005, 7.884], [8.758, 8.184, 4.613], [10.942, 8.876, 9.289], [8.956, 5.006, 11.981], [5.066, 4.88, 4.999], [1.5, 0.101, 8.687], [9.477, 1.753, 6.105], [6.462, 4.19, 2.106], [6.586, 7.728, 1.57], [3.207, 3.982, 1.305], [0.499, 7.875, 11.698], [3.713, 0.487, 0.978], [9.485, 10.158, 1.536], [3.674, 2.951, 7.915], [10.197, 11.629, 11.804], [12.711, 10.767, 4.493], [2.473, 10.406, 6.784], [1.408, 6.589, 8.456], [6.198, 1.407, 4.626], [10.897, 1.582, 0.201], [0.096, 0.932, 3.058], [1.108, 4.137, 5.511], [0.557, 12.607, 12.466], [2.206, 8.14, 3.67], [0.586, 11.001, 1.034], [6.363, 3.288, 10.081], [5.373, 9.317, 5.122]], "Si": [[4.225, 11.631, 1.856], [10.404, 6.666, 4.057], [3.213, 9.913, 4.674], [6.05, 9.808, 0.77], [8.692, 8.192, 2.333], [2.299, 7.254, 10.444]]}}, "structure_relaxed_by_dft": {"cubic_cell_side_angstrom": 13.184, "positions_angstrom": {"As": [[9.976, 8.736, 7.249], [2.724, 12.884, 11.949], [10.467, 11.188, 7.46], [0.131, 8.828, 3.114], [8.213, 3.522, 4.161], [2.53, 2.099, 11.216], [7.516, 5.127, 5.916], [2.83, 6.524, 7.005], [3.383, 6.282, 12.864], [11.823, 2.44, 2.789], [7.807, 3.65, 0.762], [0.035, 4.44, 13.145], [0.156, 1.883, 10.366], [8.223, 11.141, 8.567], [7.806, 3.165, 7.445], [12.38, 3.26, 7.226], [6.08, 2.262, 12.749], [4.532, 7.729, 8.417], [1.85, 2.83, 0.303], [12.272, 12.201, 2.634], [1.078, 6.657, 0.513], [8.047, 0.164, 5.418], [2.187, 2.046, 5.746], [4.649, 9.985, 7.408], [4.277, 4.581, 7.849], [8.82, 1.447, 1.53], [8.813, 3.034, 10.632], [0.063, 0.969, 6.644], [11.687, 10.572, 9.565], [9.131, 9.953, 12.067]], "S": [[12.851, 4.359, 2.214], [3.047, 11.763, 3.456], [4.052, 9.906, 0.363], [10.444, 6.901, 1.626], [9.085, 4.407, 8.845], [12.489, 7.322, 4.562], [3.33, 8.733, 10.074], [7.77, 9.171, 7.483], [6.361, 11.3, 2.167], [7.854, 0.753, 12.794], [6.964, 10.708, 11.829], [10.362, 5.024, 4.8], [2.731, 5.424, 10.863], [0.354, 3.723, 9.129]], "Se": [[6.892, 12.821, 7.476], [8.916, 8.418, 4.188], [10.696, 8.362, 9.544], [9.14, 4.756, 12.344], [5.114, 4.933, 5.614], [0.527, 0.062, 8.777], [9.561, 1.872, 6.307], [7.07, 4.979, 2.527], [7.011, 7.876, 0.872], [3.702, 4.261, 0.886], [0.347, 7.982, 11.847], [3.885, 0.34, 0.778], [9.591, 10.502, 1.209], [3.384, 2.375, 7.808], [10.337, 11.827, 11.216], [12.901, 10.774, 4.478], [2.381, 10.471, 6.668], [0.807, 6.954, 8.235], [6.417, 1.649, 4.506], [10.999, 1.693, 0.622], [0.524, 0.906, 2.979], [0.778, 4.002, 5.539], [0.412, 12.856, 12.602], [2.426, 8.164, 3.576], [0.217, 10.98, 0.814], [6.375, 3.03, 10.557], [5.404, 9.498, 5.166]], "Si": [[4.277, 11.511, 1.756], [10.552, 6.815, 3.8], [3.259, 9.985, 4.637], [6.201, 9.977, 0.486], [8.976, 8.433, 1.931], [1.812, 7.256, 10.227]]}}, "run_times": ["a learned potential's quench at 0.5 K/ps in LAMMPS, 4 melts to a run, 4 runs (400 atoms): 7,067 to 7,832 s each on 4 vCPUs (AMD EPYC).", "a learned potential's quench of 6 small cells in LAMMPS (77 atoms): 290 s on 4 vCPUs (AMD EPYC).", "r²SCAN-D3 relaxation, 6 runs (77 to 81 atoms): 139 to 544 s each on 16 vCPUs (AMD EPYC).", "r²SCAN-D3 single point, 6 runs (77 to 81 atoms): 9 to 17 s each on 16 vCPUs (AMD EPYC).", "HSE06 single point, 6 runs (77 to 81 atoms): 27 to 56 s each on 16 vCPUs (AMD EPYC)."]}